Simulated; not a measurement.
{"title": "Ordered monolayers of R–PO(OH)₂ (R = 1H,1H,2H,2H-perfluorodecyl) on bare monoclinic ZrO₂(-111)", "method": "Plane-wave PAW DFT in VASP 6.6.1, at 0 K with no vibrations. rev-vdW-DF2 relaxed the structures, and r²SCAN+rVV10, optB88-vdW and BEEF-vdW are single points on those. The three vdW-DFs use VASP's recommended PAW datasets at 500 eV, and r²SCAN+rVV10 harder ones at 600 eV. The single points have real-space projectors, a dipole correction and on a metal a finer mesh of k-points than the relaxations. Smearing is Gaussian, of 0.15 eV on a metal and otherwise 0.03, and energies are extrapolated to none. At each density, rigid molecules with extended chains were packed from random starts, the learned potential PET-MAD-S with D3 relaxed and varied the best of those, and DFT relaxed the lowest few. The free molecule is the lowest of up to four conformers, with its chain extended. A second search on the potential began from the lowest arrangements of the heads and their protons that it had found with ethyl tails.", "known_errors": "This kind of calculation missed our marks against measured monolayers, each of which was compared at its measured density, or else at the one with the lowest energy per molecule. For 33 layers the change of work function was off by 0.5 to 0.6 eV (69 to 87%, by the functional), mostly too negative, which is about as poor as guessing one value. Only 8 of those were measured from a clean face, and there rev-vdW-DF2 was off by 0.4 eV (56%). The tilts of 22 were off by 23° (109%), mostly too large. The thicknesses of 13 were off by 18%, and the densities of 18 by 19%, both mostly too small. The energies are unchecked. A second, harder search of 55 random layers found a packing over 0.1 eV lower for 3 of them, by up to 0.3 eV (16%). It moved their changes of work function, which depend strongly on the packing, by about 0.14 eV (12%) on average, and by up to 1.6 eV. Finer k-points moved 16 layers' energies by at most 0.02 eV (0.3% on average). The layer is a perfect crystal with at most three molecules in its cell, on a flat face. So small a cell can space the heads unevenly, which overstates a layer's crowding. A real layer has disordered chains, domains and pinholes, and may rebuild the face, as thiolates do on Cu, Ag and Au by binding adatoms. The search started from the stated form of the head, with acidic protons free to move, so another form may be lower. No barrier to forming the layer, or to its falling apart, was calculated. The energies leave out the entropy that a gas loses on binding, and any solvent, so they don't by themselves say which density forms. ", "face": {"name": "bare monoclinic ZrO₂(-111)", "made": "The slab was cut from the bulk crystal, with 3 trilayers, of which the lowest is held. Its back is bare and relaxed. It keeps the lattice constants of r²SCAN+rVV10, and was relaxed again in each layer's own cell."}, "molecule": {"formula": "C₁₀H₆F₁₇O₃P", "smiles": "OP(=O)(O)CCC(F)(F)C(F)(F)C(F)(F)C(F)(F)C(F)(F)C(F)(F)C(F)(F)C(F)(F)F", "R": "1H,1H,2H,2H-perfluorodecyl"}, "equation": "R–PO(OH)₂ → RPO₃H* + H*", "notation": "* marks what is on the face, and a negative energy is downhill from the clean face and the gas. The H* is on one of the face's anions. A tilt is from the face's normal, and the thickness runs from the clean face's highest atom to each molecule's highest, both other than H, and is averaged over the cell's molecules. The change of work function is that of the vacuum level over the face, against that under the slab. It leaves out band bending.", "layers": [{"molecules_per_nm²": 3.38, "area_per_molecule_Å²": 29.6, "molecules_in_the_cell": 3, "k_points": "2×2", "energy_of_the_equation_per_molecule_eV": {"rev-vdW-DF2": -3.53, "r²SCAN+rVV10": -4.03, "optB88-vdW": -4.17, "BEEF-vdW": -3.18}, "energy_per_area_in_rev-vdW-DF2_eV_per_nm²": -11.9, "change_of_work_function_eV": {"rev-vdW-DF2": 0.46, "r²SCAN+rVV10": 0.54, "optB88-vdW": 0.47, "BEEF-vdW": 0.6}, "tilt_of_each_tail_degrees": [37, 35, 32], "thickness_Å": 13.9, "gauche_bonds_within_the_cell's_tails": 0, "each_molecule's_bonds_to_the_face_Å": ["O–Zr 2.12, O–Zr 2.26", "O–Zr 2.12, O–Zr 2.18", "O–Zr 2.21, O–Zr 2.22"], "packings_relaxed_with_the_potential": 478, "DFT's_other_packings_above_it_eV_per_molecule": [0.01, 0.18], "notes_on_the_results": {"doubts": ["Protons moved as it relaxed. In each cell the molecules have given 4 to the face, where by the equation they give 3. The values are of the relaxed structure."]}}, {"molecules_per_nm²": 2.25, "area_per_molecule_Å²": 44.3, "molecules_in_the_cell": 1, "k_points": "3×3", "energy_of_the_equation_per_molecule_eV": {"rev-vdW-DF2": -4.02, "r²SCAN+rVV10": -4.56, "optB88-vdW": -4.58, "BEEF-vdW": -3.61}, "energy_per_area_in_rev-vdW-DF2_eV_per_nm²": -9.1, "change_of_work_function_eV": {"rev-vdW-DF2": 0.17, "r²SCAN+rVV10": 0.24, "optB88-vdW": 0.19, "BEEF-vdW": 0.29}, "tilt_of_each_tail_degrees": [57], "thickness_Å": 10.3, "gauche_bonds_within_the_cell's_tails": 0, "each_molecule's_bonds_to_the_face_Å": ["O–Zr 2.13, O–Zr 2.14, O–Zr 2.30"], "packings_relaxed_with_the_potential": 236, "DFT's_other_packings_above_it_eV_per_molecule": [0.02, 0.23], "notes_on_the_results": {"doubts": ["Protons moved as it relaxed. In each cell the molecules have given 2 to the face, where by the equation they give 1. The values are of the relaxed structure."]}}], "between_the_densities": {"molecules_per_nm²_with_the_lowest_energy_per_molecule": {"rev-vdW-DF2": 2.25, "r²SCAN+rVV10": 2.25, "optB88-vdW": 2.25, "BEEF-vdW": 2.25}, "one_density_is_within_0.05_eV_of_the_lowest_in_every_method": true, "energy_of_each_added_molecule_eV": {"from 2.25 to 3.38 per nm²": {"rev-vdW-DF2": -2.5, "r²SCAN+rVV10": -3.0, "optB88-vdW": -3.3, "BEEF-vdW": -2.3}}, "note": "An added molecule's energy is a small difference between two layers, which magnifies their errors several times."}, "structure_of_one_layer": {"molecules_per_nm²": 3.38, "cell_Å": [[-11.97, 0.0, 0.0], [-0.67, -7.41, 0.0], [0.0, 0.0, 42.0]], "atoms_Å": ["O -10.29 -0.47 1.00 held", "O -1.96 -6.97 1.45 held", "O -1.88 -3.17 1.54 held", "Zr -8.76 -1.36 1.90 held", "O -4.41 -6.75 1.93 held", "Zr -2.49 -1.11 2.15 held", "Zr -6.33 -7.28 2.43 held", "O -4.52 -1.68 2.14 held", "Zr -5.73 -3.35 2.43 held", "O -0.44 -1.56 2.95 held", "O -6.88 -1.45 3.15 held", "O -9.70 -0.61 3.50 held", "O -2.56 -0.77 4.15", "O -5.94 -7.22 4.52", "O -6.07 -3.40 4.76", "Zr -0.79 -1.63 5.08", "O -2.06 -3.26 5.31", "Zr -6.58 -1.40 5.30", "Zr -9.68 -0.13 5.50", "O -8.54 -1.97 5.60", "Zr -4.17 -7.27 5.81", "O -4.48 -1.86 6.10", "O -5.36 -5.45 6.31", "O -1.75 -0.74 6.68", "O -6.52 -0.93 7.33", "O -9.35 0.02 7.72", "O -4.45 -7.29 7.95", "Zr -4.85 -1.96 8.20", "O -6.13 -3.53 8.46", "Zr -5.06 -5.39 8.58", "Zr -1.76 -0.47 8.77", "O -0.59 -2.28 8.68", "Zr -7.56 -0.18 8.97", "O -8.53 -2.10 8.94", "O -3.07 -2.01 9.19", "O -5.84 -1.06 9.84", "O -4.64 -4.18 1.00 held", "O -7.61 -3.26 1.45 held", "O -8.20 -6.88 1.54 held", "Zr -3.11 -5.06 1.90 held", "O -10.06 -3.05 1.93 held", "Zr -8.81 -4.81 2.15 held", "Zr -11.98 -3.58 2.43 held", "O -10.84 -5.38 2.14 held", "Zr -12.05 -7.06 2.43 held", "O -6.76 -5.27 2.95 held", "O -1.23 -5.15 3.15 held", "O -4.05 -4.31 3.50 held", "O -8.88 -4.44 4.14", "O -11.60 -3.50 4.53", "O -12.39 -7.10 4.74", "Zr -7.10 -5.35 5.08", "O -8.39 -6.94 5.21", "Zr -0.95 -5.11 5.31", "Zr -4.04 -3.89 5.53", "O -2.90 -5.70 5.54", "Zr -9.82 -3.56 5.77", "O -10.88 -5.52 6.08", "O -10.96 -1.71 6.31", "O -8.12 -4.48 6.65", "O -1.00 -4.80 7.43", "O -3.72 -3.93 7.75", "O -10.22 -3.71 7.92", "Zr -11.24 -5.64 8.22", "O -12.42 -7.28 8.60", "Zr -10.59 -1.66 8.48", "Zr -8.11 -4.07 8.68", "O -7.02 -5.95 8.69", "Zr -1.93 -3.77 9.04", "O -2.94 -5.79 9.53", "O -9.47 -5.65 9.55", "O -12.18 -4.80 9.94", "O -5.21 -5.05 10.67", "P -6.20 -4.22 11.54", "O -5.70 -2.81 11.78", "O -7.62 -4.18 10.88", "C -6.40 -5.10 13.13", "C -5.46 -4.69 14.28", "C -5.70 -3.28 14.83", "F -6.94 -2.80 14.46", "F -4.75 -2.40 14.36", "C -5.63 -3.18 16.39", "F -6.36 -4.19 16.94", "F -4.32 -3.36 16.75", "C -6.17 -1.82 16.97", "F -7.53 -1.84 16.88", "F -5.71 -0.78 16.20", "C -5.77 -1.55 18.46", "F -6.16 -2.63 19.20", "F -4.41 -1.43 18.54", "C -6.41 -0.25 19.08", "F -5.98 0.82 18.35", "F -7.76 -0.33 18.99", "C -6.04 -0.01 20.59", "F -4.68 0.02 20.72", "F -6.53 -1.04 21.34", "C -6.60 1.33 21.18", "F -6.07 2.38 20.50", "F -7.96 1.36 21.04", "C -6.30 1.57 22.70", "F -6.91 0.65 23.47", "F -4.98 1.54 22.95", "F -6.77 2.79 23.04", "H -11.87 -4.31 10.72", "H -6.27 -6.17 12.92", "H -7.45 -4.95 13.44", "H -4.40 -4.74 13.97", "H -5.59 -5.42 15.09", "O -8.97 -2.44 12.38", "P -9.46 -1.16 11.62", "O -8.29 -0.35 11.01", "O -10.55 -1.54 10.60", "C -10.22 -0.12 12.85", "C -9.29 0.29 14.00", "C -9.79 1.60 14.59", "F -11.17 1.61 14.65", "F -9.43 2.66 13.77", "C -9.24 1.88 16.02", "F -9.59 0.81 16.80", "F -7.87 1.90 15.93", "C -9.72 3.21 16.70", "F -11.08 3.30 16.57", "F -9.15 4.24 16.02", "C -9.38 3.33 18.23", "F -9.94 2.28 18.89", "F -8.02 3.26 18.36", "C -9.90 4.65 18.90", "F -9.41 5.72 18.22", "F -11.26 4.66 18.82", "C -9.50 4.80 20.42", "F -8.14 4.82 20.52", "F -9.98 3.72 21.11", "C -10.06 6.10 21.10", "F -9.55 7.19 20.46", "F -11.42 6.12 21.01", "C -9.71 6.25 22.62", "F -10.30 5.28 23.36", "F -8.37 6.21 22.83", "F -10.17 7.45 23.04", "H -4.40 -2.10 11.99", "H -11.11 -0.62 13.24", "H -10.58 0.76 12.28", "H -8.26 0.45 13.66", "H -9.27 -0.49 14.77", "O -1.99 -3.26 11.18", "P -2.15 -1.84 11.77", "O -1.50 -0.70 10.96", "O -3.64 -1.41 12.00", "C -1.47 -1.91 13.46", "C -1.81 -0.64 14.25", "C -1.42 -0.74 15.72", "F -0.04 -0.84 15.85", "F -1.95 -1.88 16.29", "C -1.94 0.49 16.54", "F -1.57 1.63 15.87", "F -3.31 0.42 16.51", "C -1.47 0.61 18.03", "F -0.11 0.67 18.05", "F -1.87 -0.51 18.70", "C -2.02 1.88 18.78", "F -1.52 2.99 18.15", "F -3.38 1.89 18.69", "C -1.64 1.98 20.30", "F -2.15 0.90 20.96", "F -0.28 1.97 20.42", "C -2.18 3.28 21.01", "F -3.54 3.29 20.93", "F -1.69 4.38 20.35", "C -1.78 3.42 22.52", "F -2.20 2.32 23.21", "F -0.42 3.51 22.62", "C -2.38 4.68 23.24", "F -2.03 5.82 22.62", "F -3.73 4.61 23.29", "F -1.91 4.70 24.51", "H -8.46 -3.11 11.81", "H -0.39 -2.13 13.42", "H -1.96 -2.79 13.92", "H -2.89 -0.46 14.20", "H -1.30 0.24 13.83", "H -9.42 -5.66 10.53", "H -2.99 -5.89 10.51", "H -5.89 -1.64 10.66"]}, "run_times": ["rev-vdW-DF2 relaxation of a molecule in VASP, with the learned potential PET-MAD-S choosing the steps, 3 runs (37 atoms): 749 to 2,086 s each on 32 vCPUs (AMD EPYC).", "single points of a molecule in VASP, in rev-vdW-DF2, optB88-vdW, BEEF-vdW (37 atoms): 1,159 s on 32 vCPUs (AMD EPYC).", "single points of a molecule in VASP, in r²SCAN+rVV10 (37 atoms): 684 s on 32 vCPUs (AMD EPYC).", "search over packings with the learned potential PET-MAD-S and D3, 10 runs (111 to 183 atoms): 1,040 to 3,339 s each on 32 vCPUs (AMD EPYC, Intel Xeon).", "rev-vdW-DF2 relaxation in VASP, with the learned potential PET-MAD-S choosing the steps, 9 runs (72 to 183 atoms): 648 to 3,278 s each on 32 vCPUs (AMD EPYC, Intel Xeon).", "single points in VASP, in rev-vdW-DF2, optB88-vdW, BEEF-vdW, 3 runs (72 to 183 atoms): 605 to 2,690 s each on 32 vCPUs (AMD EPYC, Intel Xeon).", "single points in VASP, in r²SCAN+rVV10, 4 runs (36 to 183 atoms): 869 to 2,681 s each on 32 vCPUs (AMD EPYC, Intel Xeon).", "single points in VASP, in rev-vdW-DF2, with spin, 2 runs (73 to 183 atoms): 831 to 1,746 s each on 32 vCPUs (AMD EPYC).", "search over packings with the learned potential PET-MAD-S and D3, 10 runs (49 to 73 atoms): 247 to 592 s each on 16 vCPUs (AMD EPYC, Intel Xeon).", "rev-vdW-DF2 relaxation in VASP, with the learned potential PET-MAD-S choosing the steps, 2 runs (36 atoms): 517 to 739 s each on 16 vCPUs (AMD EPYC, Intel Xeon).", "single points in VASP, in rev-vdW-DF2, optB88-vdW, BEEF-vdW (36 atoms): 1,138 s on 16 vCPUs (AMD EPYC)."]}